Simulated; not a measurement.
{"formula": "Y2AgO4", "space_group": "I4/mmm", "property": "Bader charges", "method": {"name": "r²SCAN, with Bader's analysis of the density", "program": "our DFT code", "known_error": "In our tests on over 100 crystals, our DFT code's and VASP's mean charges of an element differed by 0.01 e in the median, and by about 0.3 e at most, in perchlorates, where our DFT code's match a calculation with all the electrons."}, "notes": ["Sites are numbered by element in the order of the structure's list, and are given only where an element's atoms differ by 0.05 e or more.", "A Bader charge is not an oxidation state: in a salt it's usually smaller, and in an alloy it also counts how the atoms share the space.", "Our own script averages the atoms' charges, and gives any maximum of the density on a bond between two like atoms of a non-metal or metalloid to those atoms.", "Electrons between the atoms, as in an electride, count as an atom's unless the density has a maximum there."], "caution": "The crystal's structure or ground state is in some doubt; see the notes after the results.", "structure": {"cell": {"a": 4.021, "c": 11.5}, "sites": [["Y", "4e", 0, 0, 0.345], ["Ag", "2a", 0, 0, 0], ["O", "4c", 0, 0.5, 0], ["O", "4d", 0, 0.5, 0.25]], "relaxed_in": "r²SCAN", "starting_structure": "a guess, made by putting other elements into a known structure and scaling its cell"}, "values": {"mean_charges_e": {"Ag": 0.86, "Y": 2.23, "O": -1.33}, "charges_of_unlike_sites_e": {"O1": -1.22, "O2": -1.44}, "mean_basin_volumes_Å3": {"Y": 12.8, "Ag": 15.8, "O": 12.9}}, "ground_state": {"method": "r²SCAN", "program": "our DFT code", "energy_above_hull_meV_per_atom": 121, "magnetic_order": "none"}, "repeats": [{"of": "Bader's analysis", "report": ["The program critic2 divided VASP's r²SCAN density of our DFT code's structure among the atoms by Bader's method.", "Bader charges, in e, as each element's mean: Y +2.23, Ag +0.86 and O −1.33.", "Where an element's atoms differ, their charges by site are: O1 −1.22 and O2 −1.44."]}], "notes_on_the_results": {"notes": ["The remaining notes are on the crystal's structure and ground state.", "By the formula's charges, there are holes on its Ag or its anions, which r²SCAN may spread too far. So the real crystal may have moments or a gap, as most other salts with such holes do in our calculations."]}, "run_times": {"this_property": ["Our DFT code, r²SCAN single point with Bader charges (7 atoms, 864 k-points): 10 s on 4 vCPUs (AMD EPYC)."]}}